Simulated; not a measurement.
{"formula": "Na6BeS4", "space_group": "P6_3mc", "property": "phonon spectrum", "method": {"name": "harmonic phonons by finite displacements in r²SCAN", "program": "The DFT code for the forces and phonopy 4.13 for the interpolation, with our own scripts for the force constants and sums", "known_error": "In our tests of r²SCAN on insulators without moments, the highest optical frequency at Γ, without any longitudinal shift, was typically 1.3% from the measured one (91 crystals) and the entropy at 298 K 1.2% (62), with nine in ten within about 6 and 4%, but one soft polar mode was 30% too low."}, "notes": ["The force constants are from frozen waves at 4 distinct wavevectors, on a superlattice that is at least 13 Å across.", "The LO–TO splitting is from Born charges and ε∞ found by perturbation theory with r²SCAN.", "The optical frequencies at Γ are without the shift of the longitudinal modes.", "The sums over the modes are given whether or not the crystal survives to each temperature, and leave out anharmonicity and thermal expansion.", "An instability between the calculated wavevectors could be missed, as could a weak one to a uniform strain.", "The Debye temperature is that of a Debye spectrum with the same mean frequency, and can lie far from the usual one, which rests on the sound waves.", "The dispersion's lines are in the reciprocal axes of the conventional cell, and run from Γ up to the wave that doubles the primitive cell. A point with * is interpolated, which is least sure for the lowest branches, and can make a real mode imaginary. At ζ = 0 the longitudinal modes have their shift for that direction.", "The remaining notes are on the crystal's structure and ground state.", "The gap in r²SCAN is typically 20 to 30% too narrow, by our tests."], "structure": {"cell": {"a": 8.688, "c": 6.775}, "sites": [["Na", "6c", 0.147, 0.853, 0], ["Na", "6c", 0.4718, 0.5282, 0.3176], ["Be", "2b", "1/3", "2/3", 0.7082], ["S", "2b", "1/3", "2/3", 0.0288], ["S", "6c", 0.1956, 0.8044, 0.6052]], "relaxed_in": "r²SCAN", "starting_structure": "a guess, made by putting other elements into another crystal's structure, and relaxing or resizing it with learned potentials"}, "values": {"has_imaginary_modes": false, "highest_frequency_cm-1": 492, "optical_frequencies_at_gamma_cm-1": [98, 98, 112, 112, 117, 117, 125, 127, 130, 130, 130, 130, 136, 138, 138, 147, 151, 151, 152, 154, 154, 161, 161, 167, 170, 176, 180, 180, 180, 180, 185, 185, 198, 198, 200, 200, 203, 212, 217, 217, 223, 223, 224, 234, 234, 236, 243, 243, 246, 248, 255, 257, 257, 261, 261, 301, 306, 434, 436, 436, 448, 458, 458], "highest_longitudinal_frequency_at_gamma_cm-1": 492, "frequencies_at_zone_boundary_cm-1": {"M": [57, 58, 76, 82, 105, 106, 108, 115, 118, 122, 127, 128, 132, 136, 136, 141, 141, 142, 144, 144, 158, 160, 162, 164, 167, 167, 168, 169, 175, 177, 177, 181, 181, 184, 185, 186, 194, 198, 201, 204, 209, 216, 219, 222, 224, 225, 229, 232, 235, 239, 242, 245, 248, 256, 261, 263, 268, 274, 312, 317, 430, 436, 438, 444, 453, 492], "A": [65, 65, 65, 65, 102, 102, 102, 102, 108, 108, 124, 124, 124, 124, 137, 137, 145, 145, 148, 148, 149, 149, 149, 149, 161, 161, 165, 165, 165, 165, 189, 189, 189, 189, 195, 195, 198, 198, 198, 198, 229, 229, 229, 229, 230, 230, 239, 239, 239, 239, 241, 241, 257, 257, 257, 257, 257, 257, 307, 307, 450, 450, 450, 450, 468, 468], "L": [80, 80, 81, 81, 89, 89, 96, 96, 112, 112, 122, 122, 129, 129, 142, 142, 148, 148, 151, 151, 155, 155, 161, 161, 161, 161, 173, 173, 178, 178, 183, 183, 193, 193, 196, 196, 196, 196, 200, 200, 205, 205, 208, 208, 218, 218, 234, 234, 241, 241, 245, 245, 250, 250, 261, 261, 266, 266, 317, 317, 447, 447, 452, 452, 465, 465]}, "dispersion_cm-1": {"(ζ, 0, 0)": {"ζ = 0": [0, 0, 0, 98, 98, 113, 113, 117, 117, 125, 127, 129, 130, 130, 131, 136, 138, 138, 147, 151, 151, 152, 154, 155, 161, 162, 167, 170, 176, 180, 180, 180, 184, 185, 194, 198, 198, 200, 203, 205, 212, 217, 223, 223, 224, 229, 234, 234, 236, 243, 246, 249, 250, 255, 257, 261, 261, 289, 301, 306, 434, 436, 436, 448, 458, 492], "ζ = 1/4*": [34, 35, 61, 91, 101, 107, 109, 112, 115, 121, 128, 128, 131, 137, 137, 141, 143, 144, 147, 147, 148, 153, 157, 160, 165, 165, 168, 172, 175, 177, 179, 182, 184, 185, 189, 192, 195, 198, 200, 204, 211, 215, 217, 226, 227, 228, 229, 231, 237, 243, 246, 248, 248, 254, 259, 261, 266, 277, 309, 312, 432, 435, 438, 445, 456, 492], "ζ = 1/2": [57, 58, 76, 82, 105, 106, 108, 115, 118, 122, 127, 128, 132, 136, 136, 141, 141, 142, 144, 144, 158, 160, 162, 164, 167, 167, 168, 169, 175, 177, 177, 181, 181, 184, 185, 186, 194, 198, 201, 204, 209, 216, 219, 222, 224, 225, 229, 232, 235, 239, 242, 245, 248, 256, 261, 263, 268, 274, 312, 317, 430, 436, 438, 444, 453, 492]}, "(ζ, ζ, 0)": {"ζ = 0": [0, 0, 0, 98, 98, 113, 113, 117, 117, 125, 127, 129, 130, 130, 131, 136, 138, 138, 147, 151, 151, 152, 154, 155, 161, 162, 167, 170, 176, 180, 180, 180, 184, 185, 194, 198, 198, 200, 203, 205, 212, 217, 223, 223, 224, 229, 234, 234, 236, 243, 246, 249, 250, 255, 257, 261, 261, 289, 301, 306, 434, 436, 436, 448, 458, 492], "ζ = 1/3*": [70, 70, 82, 85, 85, 104, 107, 119, 119, 127, 127, 129, 131, 131, 135, 138, 141, 141, 145, 156, 156, 160, 160, 165, 166, 166, 167, 169, 169, 176, 180, 180, 184, 186, 186, 188, 197, 201, 201, 202, 207, 207, 221, 223, 223, 229, 232, 232, 234, 234, 238, 243, 255, 256, 256, 260, 273, 273, 315, 315, 431, 434, 434, 453, 453, 486], "ζ = 1/2": [57, 58, 76, 82, 105, 106, 108, 115, 118, 122, 127, 128, 132, 136, 136, 141, 141, 142, 144, 144, 158, 160, 162, 164, 167, 167, 168, 169, 175, 177, 177, 181, 181, 184, 185, 186, 194, 198, 201, 204, 209, 216, 219, 222, 224, 225, 229, 232, 235, 239, 242, 245, 248, 256, 261, 263, 268, 274, 312, 317, 430, 436, 438, 444, 453, 492]}, "(0, 0, ζ)": {"ζ = 0": [0, 0, 0, 98, 98, 113, 113, 117, 117, 125, 127, 129, 129, 130, 130, 136, 138, 138, 150, 151, 151, 152, 154, 155, 161, 161, 169, 170, 180, 180, 180, 180, 181, 185, 185, 198, 198, 200, 200, 212, 217, 217, 223, 223, 224, 234, 234, 236, 241, 243, 243, 246, 255, 257, 257, 261, 261, 268, 301, 306, 436, 436, 448, 458, 458, 474], "ζ = 1/4*": [36, 36, 63, 91, 91, 102, 102, 111, 111, 122, 123, 123, 129, 131, 131, 138, 141, 141, 146, 150, 151, 152, 157, 157, 158, 158, 161, 171, 173, 173, 181, 181, 189, 190, 190, 198, 198, 199, 199, 208, 222, 224, 224, 229, 229, 233, 233, 235, 238, 243, 243, 245, 252, 256, 256, 260, 260, 266, 303, 308, 441, 441, 455, 456, 456, 473], "ζ = 1/2": [65, 65, 65, 65, 102, 102, 102, 102, 108, 108, 124, 124, 124, 124, 137, 137, 145, 145, 148, 148, 149, 149, 149, 149, 161, 161, 165, 165, 165, 165, 189, 189, 189, 189, 195, 195, 198, 198, 198, 198, 229, 229, 229, 229, 230, 230, 239, 239, 239, 239, 241, 241, 257, 257, 257, 257, 257, 257, 307, 307, 450, 450, 450, 450, 468, 468]}}, "density_of_states": {"bin_width_cm-1": 25, "percent_of_modes": [0, 1, 2, 6, 8, 13, 13, 15, 9, 12, 8, 0, 3, 0, 0, 0, 0, 5, 4, 1]}, "mean_frequency_cm-1": 204, "mean_frequency_by_element_cm-1": {"Na": 168, "Be": 419, "S": 205}, "debye_temperature_of_the_mean_frequency_K": 392, "widest_gap_cm-1": 112, "branch_groups": [{"branches": 58, "range_cm-1": [0, 289], "kinetic_energy_percent": {"Na": 61, "S": 38}}, {"branches": 2, "range_cm-1": [301, 318], "kinetic_energy_percent": {"S": 83, "Na": 17}}, {"branches": 6, "range_cm-1": [430, 492], "kinetic_energy_percent": {"Be": 88}}], "zero_point_energy_meV_per_atom": 38.0, "vibrational_free_energy_meV_per_atom": {"50 K": 38, "100 K": 35, "200 K": 20, "298 K": -5, "600 K": -125, "1000 K": -342}, "vibrational_entropy_J_per_K_mol_atoms": {"50 K": 1.9, "100 K": 8.3, "200 K": 20.4, "298 K": 29.0, "600 K": 45.6, "1000 K": 58.2}, "isochoric_heat_capacity_J_per_K_mol_atoms": {"50 K": 5.0, "100 K": 13.6, "200 K": 20.6, "298 K": 22.7, "600 K": 24.4, "1000 K": 24.7}, "isochoric_specific_heat_at_298_K_J_per_g_K": 0.909, "mean_on_site_force_constant_N_per_m": {"Na": 42, "Be": 98, "S": 90}, "rms_displacement_along_one_axis_at_298_K_Å": {"Na": 0.134, "Be": 0.108, "S": 0.106}, "rms_displacement_along_one_axis_at_0_K_Å": {"Na": 0.07, "Be": 0.072, "S": 0.056}, "rms_displacement_by_axis_at_298_K_Å": {"Na": {"c": 0.139, "perpendicular to c": 0.131}, "Be": {"c": 0.112, "perpendicular to c": 0.106}, "S": {"c": 0.109, "perpendicular to c": 0.104}}}, "ground_state": {"method": "r²SCAN", "program": "dft", "energy_above_hull_meV_per_atom": 5, "magnetic_order": "none"}, "notes_on_the_results": {"notes": ["The zone's boundary is listed only where a wave doubles the cell. The softest mode there has 48% of its kinetic energy on S and 48% on Na, and moves the atoms mostly perpendicular to c. Na moves furthest."]}, "run_times": {"this_property": ["r²SCAN single point (22 atoms, 48 k-points): 53 s on 4 vCPUs (Intel Xeon).", "r²SCAN single point, 62 runs: from 9 s (22 atoms, 48 k-points) to 47 s (44 atoms, 24 k-points) on 16 vCPUs (Intel Xeon), summing to 25 min.", "r²SCAN DFPT permittivity and Born charges with their ground state (22 atoms, 36 k-points, further k-points of its own for the field's response): 31 s on 16 vCPUs (Intel Xeon).", "phonopy, phonon spectrum and thermal properties from given force constants (22 atoms): 4 s on 4 vCPUs (AMD EPYC).", "phonopy, phonon density of states from given force constants (22 atoms): 2 s on 4 vCPUs (AMD EPYC).", "phonopy, phonon dispersion from given force constants (22 atoms): 2 s on 4 vCPUs (AMD EPYC).", "Together these used 6.9 vCPU-hours."]}}